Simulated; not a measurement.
{"formula": "MnTeS", "space_group": "F-43m", "property": "altermagnetism and spin splitting", "method": {"name": "r²SCAN", "program": "dft", "known_error": "Its classing of a given order agreed with a second analysis for all 137 antiferromagnets in our tests, so it is as sure as the calculated order and structure."}, "notes": ["These values belong to the calculated collinear order, which may well not be the real one, and another order would have others.", "The values leave out spin–orbit coupling.", "The remaining notes are on the crystal's structure and ground state.", "r²SCAN can choose the wrong magnetic order, or give one to a crystal that really has none."], "caution": "The crystal's structure or ground state is in some doubt; see the notes after the results.", "structure": {"cell": {"a": 10.359}, "sites": [["Mn", "16e", 0.1088, 0.1088, 0.1088], ["Te", "16e", 0.3712, 0.3712, 0.3712], ["S", "16e", 0.8828, 0.8828, 0.8828]], "relaxed_in": "r²SCAN", "starting_structure": "a guess, made by putting other elements into another crystal's structure, and relaxing or resizing it with learned potentials"}, "values": {"is_altermagnet": false, "largest_spin_moment_within_a_sphere_μB": 3.25, "best_other_order_less_best_altermagnet_meV_per_magnetic_atom": -65}, "ground_state": {"method": "r²SCAN", "program": "dft", "energy_above_hull_meV_per_atom": 139, "magnetic_order": "antiferromagnetic"}, "notes_on_the_results": {"notes": ["In the calculated order, spins are opposed in 2/3 of the Mn–Mn pairs at 3.19 Å and in none at 4.14 Å. The real crystal's pattern can be another.", "It isn't an altermagnet, since a translation takes one spin's atoms to the other's, which makes the two spins' bands the same at every k-point. Of the orders that were searched, the best altermagnet lies 65 meV per Mn higher. That compares the best order of each sort on the structure and k-points of the search's rougher runs, and so leaves out what each gains by relaxing.", "The remaining notes are on the crystal's structure and ground state.", "In its magnetic order, a distortion strains the crystal by up to 2.6% and shifts atoms by up to 0.09 Å, which is averaged out in the structure that is given.", "Calculated moments can open a gap as narrow as this crystal's in one that is really a metal, as r²SCAN's do in TaSe₂, though a real gap may also be wider."]}}